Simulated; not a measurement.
{"formula": "Ca4ScSn3", "space_group": "I4/mcm", "property": "orbital make-up of the electronic states", "method": {"name": "r²SCAN, with Löwdin's projections of the states", "program": "our DFT code", "known_error": "In our tests on 61 crystals, our DFT code and VASP agreed within 0.05 eV on a centre and 1 point on a share nine times in ten, but another choice of orbitals often changes a share by 10 to 60% of itself, and typically moves a centre by 0.1 eV, or by 0.3 for an early metal's d and 0.7 for a metal's p."}, "notes": ["Our DFT code projects the states on free atoms' orbitals, made orthogonal by Löwdin's method, and our own script averages over energy, so counts and shares are approximate.", "A shell's centre is the mean energy of the middle 80% of its filled states, over all its element's atoms, and its marks are the means around their 10% and 90% points. Its count includes its share of the bonds, so a formally empty shell has one too.", "Energies are from the Fermi level, and states are counted down to −17 eV. A shell may have gaps between its marks, so its centre is a mean and needn't be a level. Weight in a distant band can pull a mark far out, and the centre too.", "Densities of states are of both spins, and are converged to about 5%, except beside narrow peaks and in dips. Those at the Fermi level are averaged over about 0.1 eV, so beside a steep edge they take in its tail.", "The rest of the states lies in shells that aren't named, such as most elements' outer s, or in no orbital, as between the atoms. Most metals' empty p shells aren't projected on, so their neighbours' counts and shares take in part of that weight.", "The empty d shell of Ca is projected on for the shares, and not for the counts.", "The d shells of Ca and Sc are wide enough to take in part of the neighbours' states, so their weight in the filled states and at the Fermi level can be too high.", "These states are calculated without spin–orbit coupling, which would split Sn 5p."], "structure": {"cell": {"a": 12.215, "c": 6.265}, "sites": [["Ca", "16k", 0.0854, 0.2139, 0], ["Sc", "4b", 0, 0.5, 0.25], ["Sn", "4a", 0, 0, 0.25], ["Sn", "8h", 0.1461, 0.6461, 0]], "relaxed_in": "r²SCAN", "starting_structure": "a guess, made by putting other elements into another crystal's structure, and relaxing or resizing it with learned potentials"}, "values": {"filled_shells": {"Sc 3d": {"electrons_per_atom": 1.7, "centre_eV": -1.57, "lower_mark_eV": -4.3, "upper_mark_eV": -0.7}, "Sn 5s": {"electrons_per_atom": 1.6, "centre_eV": -7.12, "lower_mark_eV": -8.1, "upper_mark_eV": -4.6}, "Sn 5p": {"electrons_per_atom": 4.1, "centre_eV": -1.69, "lower_mark_eV": -3.2, "upper_mark_eV": -0.7}}, "states_at_the_fermi_level_per_eV_per_atom": 0.18, "mean_states_per_eV_per_atom_in_ranges_from_the_fermi_level": {"−1.5 to 0 eV": 0.67, "−0.3 to 0 eV": 0.077, "0 to 0.3 eV": 0.49, "0 to 1.5 eV": 0.67}, "shares_at_the_fermi_level_percent": {"Sc 3d": 47, "Ca 3d": 22, "Sn 5p": 13, "Sn 5s": 2, "the rest": 17}, "states_at_the_fermi_level_per_eV_per_atom_of_its_element": {"Ca 3d": 0.079, "Sc 3d": 0.68, "Sn 5s": 0.008, "Sn 5p": 0.062}}, "ground_state": {"method": "r²SCAN", "program": "our DFT code", "energy_above_hull_meV_per_atom": 0, "magnetic_order": "none"}, "notes_on_the_results": {"notes": ["Within 1.5 eV of the Fermi level the density of states, per eV and atom and averaged over about 0.1 eV, is highest (1.11) at −0.90 eV. It stays above half of that from −2.03 to −0.53 eV, which reaches beyond those 1.5 eV. Within 1.5 eV of the Fermi level it is lowest (0.043) at −0.25 eV."]}, "run_times": {"this_property": ["Our DFT code, r²SCAN single point with density of states, 2 runs (16 atoms, 7×7×7 k-mesh, 12×12×12 k-mesh for the density of states): 66 to 67 s each on 16 vCPUs (AMD EPYC).", "Of these, the runs added for the analysis of the shells (methods run: r²SCAN) used 18 vCPU-minutes.", "Of these, the runs added for the analysis of the Fermi level (methods run: r²SCAN) used 18 vCPU-minutes.", "A calculation may also rest on runs that weren't added for it."]}}